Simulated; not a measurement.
{"formula": "FrOH·H2O", "space_group": "Cmc2_1", "property": "Bader charges", "method": {"name": "r²SCAN, with Bader's analysis of the density", "program": "our DFT code", "known_error": "In our tests on over 100 crystals, our DFT code's and VASP's mean charges of an element differed by 0.01 e in the median, and by about 0.3 e at most, in perchlorates, where our DFT code's match a calculation with all the electrons."}, "notes": ["Sites are numbered by element in the order of the structure's list, and are given only where an element's atoms differ by 0.05 e or more.", "A Bader charge is not an oxidation state: in a salt it's usually smaller, and in an alloy it also counts how the atoms share the space.", "Our own script averages the atoms' charges, and gives any maximum of the density on a bond between two like atoms of a non-metal or metalloid to those atoms.", "The values leave out spin–orbit coupling.", "The remaining notes are on the crystal's structure and ground state.", "Nearly all the compounds of Fr from which the hull is built are copies of like elements' compounds, so a missing competing phase is likelier than usual.", "The gap in r²SCAN is typically 20 to 30% too narrow, by our tests."], "caution": "The crystal's structure or ground state is in some doubt; see the notes after the results.", "values": {"mean_charges_e": {"Fr": 0.89, "O": -1.34, "H": 0.59}, "charges_of_unlike_sites_e": {"H1": 0.53, "H2": 0.63}, "mean_basin_volumes_Å3": {"Fr": 39.8, "O": 18.7, "H": 2.0}}, "structure": {"cell": {"a": 4.403, "b": 11.689, "c": 6.488}, "sites": [["Fr", "4a", 0, 0.1571, 0], ["O", "4a", 0, 0.1412, 0.4894], ["O", "4a", 0, 0.4607, 0.1121], ["H", "4a", 0, 0.4886, 0.2522], ["H", "8b", 0.1852, 0.0991, 0.541]], "relaxed_in": "r²SCAN", "starting_structure": "a guess, made by putting other elements into another crystal's structure, with its cell estimated from like compounds, by learned potentials and a fit to DFT's volumes"}, "ground_state": {"method": "r²SCAN", "program": "our DFT code", "energy_above_hull_meV_per_atom": 9, "magnetic_order": "none"}, "notes_on_the_results": {"notes": ["The remaining notes are on the crystal's structure and ground state.", "The crystal lies 9 meV per atom above another structure of this formula, one built by analogy with a form of CsO₂H₃, in space group Amm2."]}, "run_times": {"this_property": ["Our DFT code, r²SCAN single point with Bader charges (12 atoms, 240 k-points): 10 s on 4 vCPUs (AMD EPYC)."]}}